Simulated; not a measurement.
{"formula": "Ta3AsP6O24", "space_group": "R3", "property": "effective masses", "method": {"name": "r²SCAN without spin–orbit coupling or phonons, as the bare bands' conductivity masses, averaged over each edge's carriers at 300 K", "program": "The DFT code and BoltzTraP2 26.3.1"}, "notes": ["A carrier's mass is the harmonic mean over directions.", "The distance to the next band is the least at one k-point, among the states within 0.1 eV of the edge.", "A density-of-states mass gives the effective density of states at 300 K, and can lie under the conductivity mass where a band isn't parabolic.", "Spin–orbit coupling on its heavy atoms can change the masses markedly.", "Coordinates of k are in the reciprocal axes of the conventional cell.", "The remaining notes are on the crystal's structure and ground state.", "In a wide-gap oxide of Ti, V, Nb, Ta, Mo or W, the gap in r²SCAN is typically 0 to 15% below the measured edge of absorption, by our tests."], "caution": "Some of these results are doubtful; see the notes after them.", "values": {"electron_mass_mₑ": 6.3, "electron_masses_by_direction_mₑ": {"in the ab plane": 5.7, "along c": 7.9}, "electron_density_of_states_mass_mₑ": 4.9, "effective_density_of_conduction_states_at_300_K_per_cm3": 2.7e+20, "conduction_bottom_at": "zone-boundary point k = (0, 0, 1.5)", "distance_to_the_next_conduction_band_eV": 0.0, "hole_mass_mₑ": 7.2, "hole_masses_by_direction_mₑ": {"in the ab plane": 7.2, "along c": 7.3}, "hole_density_of_states_mass_mₑ": 12, "effective_density_of_valence_states_at_300_K_per_cm3": 1.1e+21, "valence_top_at": "zone-boundary point k = (0, 0, 1.5)", "distance_to_the_next_valence_band_eV": 1.16}, "structure": {"cell": {"a": 8.644, "c": 22.398}, "sites": [["Ta", "3a", 0, 0, 0], ["Ta", "3a", 0, 0, 0.215], ["Ta", "3a", 0, 0, 0.4963], ["As", "3a", 0, 0, 0.7104], ["P", "9b", 0.008, 0.2812, 0.1056], ["P", "9b", 0.0532, 0.668, 0.2733], ["O", "9b", 0.0184, 0.1892, 0.1631], ["O", "9b", 0.0213, 0.8257, 0.5492], ["O", "9b", 0.0661, 0.2069, 0.0525], ["O", "9b", 0.0772, 0.2365, 0.7647], ["O", "9b", 0.1468, 0.6751, 0.9289], ["O", "9b", 0.1563, 0.4787, 0.1129], ["O", "9b", 0.1839, 0.735, 0.3245], ["O", "9b", 0.1796, 0.7286, 0.6195]], "relaxed_in": "r²SCAN", "starting_structure": "a guess, made by putting other elements into another crystal's structure, and relaxing or resizing it with learned potentials"}, "ground_state": {"method": "r²SCAN", "program": "dft", "energy_above_hull_meV_per_atom": 0, "magnetic_order": "none"}, "notes_on_the_results": {"on_the_method": {"known_error": "We have no test on bands as narrow as its electrons' and holes', whose masses depend strongly on the functional, and whose real carriers often hop as small polarons."}}, "run_times": {"this_property": ["r²SCAN single point with band energies, 4 runs (34 atoms, 25 k-points): from 18 s (bands at 23 k-points) to 2.5 min (bands at 320 k-points) on 16 vCPUs (AMD EPYC), summing to 6.1 min.", "r²SCAN single point with band energies, 2 runs (34 atoms, 25 k-points): 21 s (bands at 1 k-point) and 24 s (bands at 3 k-points) on 4 vCPUs (AMD EPYC).", "BoltzTraP2, band interpolation and Boltzmann transport (34 atoms, 7 bands, 175 irreducible k-points): 4 s on 4 vCPUs (Intel Xeon).", "Together these used 1.7 vCPU-hours."]}}